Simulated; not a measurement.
{"series": "Wet etching by HF₂⁻, with 3 further water molecules: [M(OH)₃–NH₂]⁻", "what_changes": "the element M", "about": "These values are gathered from the members' own records, and the series may have further members that aren't given here. A pair of members is compared in the methods that have both. The methods disagree on it if two put it in opposite orders, each by more than any stated margin, and it's otherwise too close to tell if one is within that margin. Signs are counted likewise. A percentage is null where the mean size is within the margin. Agreement between methods doesn't show that they're right.", "quantities": [{"quantity": "the free-energy barrier at 25 °C, in kJ/mol, as the largest rise from the separate reactants, their complex or an intermediate", "methods_and_checks": ["Each cluster is a free molecule, whose name gives the bond that breaks after a dash, or as atoms 1 and 2 of its SMILES, and one step's rate isn't a film's etch rate. The functionals' values are def2-TZVPD single points by PySCF 2.15.1, in SMD water unless another continuum is named, on B3LYP-D4's structures, which a learned potential proposed, and with B3LYP-D4's vibrations. Any CCSD(T) is Psi4 1.11's DLPNO, with MP2's correction to the basis limit and ωB97M-V's solvation. The separate reactants are the cluster alone, and the etchant with its waters, each at 1 mol/L but for water, which is pure. Every method's barrier is along the path whose top is the lowest found by ωB97M-V, though it may start from a minimum beside that path, and every method's highest free energy is on that same path, which needn't be the lowest by the other methods. These calculations missed their check against measurements. ωB97M-V's barriers are 13 kJ/mol (17%) off on average for molecules in water, and order 49 of 53 clearly different pairs rightly, but its differences are about as far off as the measured ones are large. Against films' etch rates it's 27 kJ/mol (30%) off for Si, Ge and their compounds, and 44 (54%) too low for metals' oxides. It orders only 24 of 35 clear pairs of films rightly, and wrongly makes nitride faster than silica in dilute HF, and Ge slower than Si in H₂O₂.", "A metal starts with at most four neighbours here, fewer than it has in many solids, and so may react far more easily than its film. Its levels include its uptake of water, which is taken to be fast, so they aren't like for like with a nonmetal's. It can take up only the case's own few waters, which it shares with any second metal, so it may still have too few."], "members": [{"member": "[Al(OH)₃–NH₂]⁻", "note": "Binding first. Its record lists a doubt.", "ωB97M-V": 12.6, "PBE0-D3(BJ)": 18.9, "r²SCAN-D4": 13.5, "LC-ωPBE-D3(BJ)": 15.3, "CCSD(T)": 14.7, "ωB97M-V in C-PCM": 15.0}, {"member": "[Ga(OH)₃–NH₂]⁻", "note": "Binding first. Its record lists a doubt.", "ωB97M-V": 15.9, "PBE0-D3(BJ)": 17.5, "r²SCAN-D4": 20.1, "LC-ωPBE-D3(BJ)": 17.4, "ωB97M-V in C-PCM": 11.1}, {"member": "[In(OH)₃–NH₂]⁻", "note": "Binding first. Its record lists a doubt.", "ωB97M-V": 29.5, "PBE0-D3(BJ)": 35.4, "r²SCAN-D4": 29.9, "LC-ωPBE-D3(BJ)": 35.1, "ωB97M-V in C-PCM": 27.3}], "agreement": {"margin": 4.0, "all methods": {"on_each_member's_sign": {"agree": 3, "disagree": 0}, "on_each_pair's_order": {"agree": 2, "disagree": 0, "too_close_to_tell": 1}}, "PBE0-D3(BJ) against ωB97M-V": {"on_each_member's_sign": {"agree": 3, "disagree": 0}, "on_each_pair's_order": {"agree": 2, "disagree": 0, "too_close_to_tell": 1}, "mean_difference": 4.6, "mean_absolute_difference_as_percent_of_the_mean_size": 23.8, "mean_absolute_difference_in_changes_between_members_as_percent_of_their_mean_size": 27.8}, "r²SCAN-D4 against ωB97M-V": {"on_each_member's_sign": {"agree": 3, "disagree": 0}, "on_each_pair's_order": {"agree": 2, "disagree": 0, "too_close_to_tell": 1}, "mean_difference": 1.83, "mean_absolute_difference_as_percent_of_the_mean_size": 9.5, "mean_absolute_difference_in_changes_between_members_as_percent_of_their_mean_size": 22.5}, "LC-ωPBE-D3(BJ) against ωB97M-V": {"on_each_member's_sign": {"agree": 3, "disagree": 0}, "on_each_pair's_order": {"agree": 2, "disagree": 0, "too_close_to_tell": 1}, "mean_difference": 3.27, "mean_absolute_difference_as_percent_of_the_mean_size": 16.9, "mean_absolute_difference_in_changes_between_members_as_percent_of_their_mean_size": 24.3}, "ωB97M-V in C-PCM against ωB97M-V": {"on_each_member's_sign": {"agree": 3, "disagree": 0}, "on_each_pair's_order": {"agree": 2, "disagree": 0, "too_close_to_tell": 1}, "mean_difference": -1.53, "mean_absolute_difference_as_percent_of_the_mean_size": 16.2, "mean_absolute_difference_in_changes_between_members_as_percent_of_their_mean_size": 42.6}}}, {"quantity": "the path's highest free energy above the separate reactants at 25 °C, in kJ/mol", "methods_and_checks": ["Each cluster is a free molecule, whose name gives the bond that breaks after a dash, or as atoms 1 and 2 of its SMILES, and one step's rate isn't a film's etch rate. The functionals' values are def2-TZVPD single points by PySCF 2.15.1, in SMD water unless another continuum is named, on B3LYP-D4's structures, which a learned potential proposed, and with B3LYP-D4's vibrations. Any CCSD(T) is Psi4 1.11's DLPNO, with MP2's correction to the basis limit and ωB97M-V's solvation. The separate reactants are the cluster alone, and the etchant with its waters, each at 1 mol/L but for water, which is pure. Every method's barrier is along the path whose top is the lowest found by ωB97M-V, though it may start from a minimum beside that path, and every method's highest free energy is on that same path, which needn't be the lowest by the other methods. These calculations missed their check against measurements. ωB97M-V's barriers are 13 kJ/mol (17%) off on average for molecules in water, and order 49 of 53 clearly different pairs rightly, but its differences are about as far off as the measured ones are large. Against films' etch rates it's 27 kJ/mol (30%) off for Si, Ge and their compounds, and 44 (54%) too low for metals' oxides. It orders only 24 of 35 clear pairs of films rightly, and wrongly makes nitride faster than silica in dilute HF, and Ge slower than Si in H₂O₂.", "A metal starts with at most four neighbours here, fewer than it has in many solids, and so may react far more easily than its film. Its levels include its uptake of water, which is taken to be fast, so they aren't like for like with a nonmetal's. It can take up only the case's own few waters, which it shares with any second metal, so it may still have too few."], "members": [{"member": "[Al(OH)₃–NH₂]⁻", "ωB97M-V": -11.8, "PBE0-D3(BJ)": -12.8, "r²SCAN-D4": -27.9, "LC-ωPBE-D3(BJ)": -9.2, "CCSD(T)": 2.3, "ωB97M-V in C-PCM": -7.4}, {"member": "[Ga(OH)₃–NH₂]⁻", "ωB97M-V": -8.7, "PBE0-D3(BJ)": -10.9, "r²SCAN-D4": -22.6, "LC-ωPBE-D3(BJ)": -6.9, "ωB97M-V in C-PCM": -7.5}, {"member": "[In(OH)₃–NH₂]⁻", "ωB97M-V": -20.1, "PBE0-D3(BJ)": -23.0, "r²SCAN-D4": -33.9, "LC-ωPBE-D3(BJ)": -21.3, "ωB97M-V in C-PCM": -15.2}], "agreement": {"margin": 4.0, "all methods": {"on_each_member's_sign": {"agree": 2, "disagree": 0, "too_close_to_tell": 1}, "on_each_pair's_order": {"agree": 2, "disagree": 0, "too_close_to_tell": 1}}, "PBE0-D3(BJ) against ωB97M-V": {"on_each_member's_sign": {"agree": 3, "disagree": 0}, "on_each_pair's_order": {"agree": 2, "disagree": 0, "too_close_to_tell": 1}, "mean_difference": -2.03, "mean_absolute_difference_as_percent_of_the_mean_size": 15.0, "mean_absolute_difference_in_changes_between_members_as_percent_of_their_mean_size": 16.7}, "r²SCAN-D4 against ωB97M-V": {"on_each_member's_sign": {"agree": 3, "disagree": 0}, "on_each_pair's_order": {"agree": 2, "disagree": 0, "too_close_to_tell": 1}, "mean_difference": -14.6, "mean_absolute_difference_as_percent_of_the_mean_size": 107.9, "mean_absolute_difference_in_changes_between_members_as_percent_of_their_mean_size": 20.2}, "LC-ωPBE-D3(BJ) against ωB97M-V": {"on_each_member's_sign": {"agree": 3, "disagree": 0}, "on_each_pair's_order": {"agree": 2, "disagree": 0, "too_close_to_tell": 1}, "mean_difference": 1.07, "mean_absolute_difference_as_percent_of_the_mean_size": 13.8, "mean_absolute_difference_in_changes_between_members_as_percent_of_their_mean_size": 33.3}, "ωB97M-V in C-PCM against ωB97M-V": {"on_each_member's_sign": {"agree": 3, "disagree": 0}, "on_each_pair's_order": {"agree": 2, "disagree": 0, "too_close_to_tell": 1}, "mean_difference": 3.5, "mean_absolute_difference_as_percent_of_the_mean_size": 25.9, "mean_absolute_difference_in_changes_between_members_as_percent_of_their_mean_size": 32.5}}}]}